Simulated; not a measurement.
{"material": "Pa-3 RuTe₂(110) on Pm-3m K₃AuO(110)", "family": "junctions of semiconductors and insulators", "design": {"substrate": "K3AuO", "film": "RuTe2", "fit": 1}, "method": "One abrupt interface between two stoichiometric slabs in vacuum, at 0 K, with the film strained to the substrate. Indices are on the axes of each space group's standard setting. Each crystal was relaxed beforehand in r²SCAN+rVV10 in VASP. The learned potential PET-MAD ranked its faces and endings, and with D3 chose the arrangement, and but for magnetic metals and some other magnets set the film's thinning and inner displacements and each slab's far face, which DFT holds as they are. r²SCAN+rVV10 in our DFT code (PAW, 480 eV, dipole correction) relaxed up to 6 Å on each side of the interface, and the same atoms of each slab alone, for up to three pairs of endings. The values are those of the pair with the highest work of separation less the cost of its two cuts, which is the potential's less what the bare slabs gain in DFT. Band edges are those of the unstrained bulk crystals in HSE06, plus any spin–orbit shift from r²SCAN in VASP, lined up by the atoms' potentials in each slab's middle, and followed to the interface along any field there.", "check_against_measurements": {"summary": "The valence offsets were compared with published measurements on 103 pairs, whatever face was measured, and the conduction offsets on 40, many of them derived from measured gaps. They were 0.91 and 0.93 eV off (root mean square). Half of the valence offsets were within 0.38 eV, but 19 missed by over 1 eV, and the worst by 3.9 eV. Sorted afterwards, those with a face that is said to be made neutral by a partly filled plane, or with a warning of a field, did no better than predicting no change, and those with a gap of over 6 eV were about 1.2 eV off. The work and the dipole are unchecked. About a fifth of the library was added after this comparison: most of its magnets, ordered alloys and semimetals, every crystal of over 24 atoms, and those with Pr, Nd or a noble gas.", "properties": {"valence offset": {"bar": "missed, with a mean error in a change of 0.92 eV, against a bar of 0.35 and 1.76 for predicting no change", "least_change_taken_as_resolved": "0.95 eV"}, "conduction offset": {"bar": "missed, with a mean error in a change of 0.70 eV, against a bar of 0.35 and 1.42 for predicting no change", "least_change_taken_as_resolved": "0.95 eV"}}}, "warnings": ["Nothing tests how far the two crystals would react in time, or whether this interface could be grown. Other faces, endings or oxygen contents can give very different values."], "caution": "Some of these results are doubtful; see the notes after them.", "substrate": {"formula": "K3AuO", "space_group": "Pm-3m", "lattice_lengths_A": [5.185, 5.185, 5.185], "face": "(110)", "cells_in_the_ending": 1, "outer_planes_before_relaxing": "K, KAuO at 1.8 Å (the cut goes through a plane of K₂, and leaves it partly filled, with K)", "on_the_relaxed_bare_face": "each element's outermost atom lies at a depth of 0.0 Å for K, 1.3 Å for O and 1.6 Å for Au", "hse06_gap_eV": 1.41, "r2scan_rvv10_gap_without_spin_orbit_coupling_eV": 0.65, "spin_orbit_coupling_included": true, "bare_ionisation_energy_eV": 2.37, "bare_electron_affinity_eV": 0.96}, "film": {"formula": "RuTe2", "space_group": "Pa-3", "lattice_lengths_A": [6.417, 6.417, 6.417], "face": "(110)", "cells_in_the_ending": 1, "outer_planes_before_relaxing": "Te, Ru₂Te₂ at 1.1 Å, Te₂ at 2.3 Å (the cut goes through a plane of Te₂, and leaves it partly filled, with Te)", "on_the_relaxed_bare_face": "each element's outermost atom lies at a depth of 0.0 Å for Te and 1.2 Å for Ru", "note": "The lattice lengths are the unstrained crystal's, and the bare levels the strained film's.", "hse06_gap_eV": 0.7, "r2scan_rvv10_gap_without_spin_orbit_coupling_eV": 0.26, "spin_orbit_coupling_included": true, "bare_ionisation_energy_eV": 5.57, "bare_electron_affinity_eV": 4.86}, "fit": "2 cells of RuTe₂(110) on 3 of K₃AuO(110), with [1-10] along [1-11], in 114.1 Å² and 210 atoms; the film is strained by −1.0% and −1.0% in the plane and +0.8% along its normal", "values": {"valence_offset_eV": -0.1, "conduction_offset_eV": -0.81, "work_of_separation_J_per_m2": 0.76, "shortest_distance_across_A": 1.97, "interface_dipole_eV": 3.1, "alignment": "between types I and II, as the two valence edges are nearly level"}, "standard_errors": {"valence_offset_eV": 0.2, "conduction_offset_eV": 0.2, "interface_dipole_eV": 0.2}, "definitions": {"valence_offset_eV": "The film's valence edge less the substrate's.", "conduction_offset_eV": "The film's conduction edge less the substrate's.", "work_of_separation_J_per_m2": "The energy to part the interface into two relaxed slabs, with the film still strained.", "shortest_distance_across_A": "The shortest distance between an atom of the substrate and one of the film.", "interface_dipole_eV": "How far joining raises the film's levels against the substrate's, from where a common vacuum level puts them.", "standard_errors": "Rough allowances for tied endings, a field in a slab, charge in r²SCAN's bands or a semimetal's gap on the k-mesh. They aren't statistical, and leave out the method's own error."}, "search": ["the learned potential PET-MAD, with D3's dispersion, relaxed 32 placings, and has a work of separation of 0.81 J/m² for this one", "K₃AuO ends, before relaxing and in one cell of its face, in K, KAuO at 1.8 Å (the cut goes through a plane of K₂, and leaves it partly filled, with K)", "RuTe₂ ends, before relaxing and in one cell of its face, in Te, Ru₂Te₂ at 1.1 Å, Te₂ at 2.3 Å (the cut goes through a plane of Te₂, and leaves it partly filled, with Te)"], "other_endings": [], "bonding": "shortest distance across 1.97 Å (Te–O, the film's atom first); contacts within 1.17 times their covalent radii and 0.7 Å of both atoms' shortest: Te–O 0.9 per nm² at 1.97 Å, Te–Au 0.9 per nm² at 2.90 Å, Te–K 10.5 per nm² at 3.27–3.93 Å, Ru–K 3.5 per nm² at 3.34–3.96 Å", "structure": {"cell_A": [[5.185, 7.333, 0.0], [-10.371, 7.333, 0.0], [0.0, 0.0, 60.48]], "symbols": "K K Au O K K K Au O K K K Au O K K K Au O K K K Au O K K K Au O K K K Au O K K K Au O K K K Au O K K K Au O K K K Au O K K K Au O K K K Au O K K K Au O K K K Au O K K K Au O K K K Au O K K K Au O K Te Ru Ru Te Te Te Te Ru Ru Te Te Te Te Ru Ru Te Te Te Te Ru Ru Te Te Te Te Ru Ru Te Te Te Te Ru Ru Te Te Te Te Ru Ru Te Te Te Te Ru Ru Te Te Te Te Ru Ru Te Te Te Te Ru Ru Te Te Te Te Ru Ru Te Te Te Te Ru Ru Te Te Te Te Ru Ru Te Te Te Te Ru Ru Te Te Te Te Ru Ru Te Te Te Te Ru Ru Te Te Te Te Ru Ru Te Te Te Te Ru Ru Te Te Te Te Ru Ru Te Te Te Te Ru Ru Te Te Te", "substrate_atoms": 90, "positions_from_the_learned_potential_A": [[-2.6, 9.4, 7.78], [-5.18, 6.96, 9.14], [-5.19, 10.75, 9.41], [-2.6, 7.41, 9.17], [-2.6, 12.68, 10.83], [-2.59, 8.98, 11.22], [-5.19, 11.0, 12.85], [-5.19, 7.33, 12.85], [-2.59, 11.0, 12.85], [-2.59, 9.17, 14.68], [-7.78, 5.5, 14.68], [-5.19, 7.33, 16.51], [-5.19, 11.0, 16.51], [-2.59, 7.33, 16.51], [-7.78, 5.5, 18.35], [-2.59, 9.17, 18.35], [-5.19, 11.0, 20.18], [-5.19, 7.33, 20.18], [-2.59, 11.0, 20.18], [-2.59, 9.17, 22.01], [-7.78, 5.5, 22.01], [-5.14, 7.42, 23.87], [-5.24, 11.0, 23.94], [-2.57, 7.36, 23.88], [-2.56, 12.72, 25.46], [-2.49, 9.12, 26.07], [-5.06, 11.09, 27.76], [-5.04, 7.43, 27.38], [-2.51, 11.37, 27.56], [-7.68, 6.31, 28.81], [-7.78, 9.4, 7.78], [-5.18, 14.29, 9.14], [-0.0, 3.42, 9.41], [-7.78, 7.41, 9.17], [2.59, 5.34, 10.83], [-7.78, 8.98, 11.22], [0.0, 3.67, 12.85], [0.0, 0.0, 12.85], [2.59, 3.67, 12.85], [-7.78, 9.17, 14.68], [2.59, 5.5, 14.68], [0.0, 0.0, 16.51], [-0.0, 3.67, 16.51], [-7.78, 7.33, 16.51], [2.59, 5.5, 18.35], [-7.78, 9.17, 18.35], [-0.0, 3.67, 20.18], [0.0, 0.0, 20.18], [2.59, 3.67, 20.18], [-7.78, 9.17, 22.01], [2.59, 5.5, 22.01], [-10.35, 7.33, 23.8], [0.01, 3.66, 23.73], [-7.75, 7.41, 23.84], [2.65, 5.59, 25.81], [-7.58, 9.03, 25.82], [0.02, 3.24, 26.98], [-5.12, 14.62, 27.11], [2.51, 3.69, 27.96], [2.6, 8.5, 28.64], [-2.6, 2.06, 7.78], [0.0, 6.96, 9.14], [-0.0, 10.75, 9.41], [2.59, 7.41, 9.17], [-2.6, 5.34, 10.83], [2.59, 8.98, 11.22], [0.0, 11.0, 12.85], [0.0, 7.33, 12.85], [-2.59, 3.67, 12.85], [-2.59, 1.83, 14.68], [-2.59, 5.5, 14.68], [0.0, 7.33, 16.51], [-5.19, 3.67, 16.51], [2.59, 7.33, 16.51], [-2.59, 5.5, 18.35], [-2.59, 1.83, 18.35], [-5.19, 3.67, 20.18], [0.0, 7.33, 20.18], [-2.59, 3.67, 20.18], [-2.59, 1.83, 22.01], [-2.59, 5.5, 22.01], [-0.02, 7.22, 23.83], [-5.23, 3.71, 23.74], [2.6, 7.25, 23.82], [-2.67, 5.54, 25.74], [2.29, 9.24, 25.34], [-5.14, 3.75, 27.74], [0.02, 7.08, 27.19], [-2.5, 3.37, 27.33], [-1.75, 4.88, 29.1], [-4.68, 11.53, 52.7], [-6.24, 9.93, 51.41], [-3.7, 13.43, 51.35], [2.73, 4.91, 51.62], [-5.09, 7.61, 51.58], [-8.3, 8.51, 50.52], [-1.7, 12.12, 50.5], [-2.39, 9.86, 49.27], [-5.01, 6.21, 49.27], [-4.99, 10.28, 49.24], [-4.99, 13.1, 49.22], [2.15, 3.89, 48.16], [-6.95, 7.56, 48.14], [-3.7, 13.53, 46.99], [-6.29, 9.86, 46.99], [0.21, 1.18, 46.99], [-2.42, 11.22, 46.99], [-5.65, 12.16, 45.86], [-4.36, 8.49, 45.83], [-5.0, 6.2, 44.71], [-2.4, 9.87, 44.71], [-7.61, 6.63, 44.71], [-7.57, 9.43, 44.7], [4.73, 7.57, 43.58], [-4.34, 11.23, 43.54], [-6.29, 9.86, 42.42], [-3.7, 13.53, 42.42], [2.8, 4.84, 42.42], [-5.01, 7.55, 42.42], [-8.24, 8.49, 41.29], [-1.76, 12.16, 41.26], [-2.4, 9.87, 40.13], [-4.99, 6.2, 40.13], [-5.01, 10.3, 40.14], [-4.98, 13.09, 40.13], [2.14, 3.91, 39.01], [-6.93, 7.56, 38.97], [-3.7, 13.53, 37.85], [-6.29, 9.86, 37.85], [0.21, 1.18, 37.85], [-2.42, 11.22, 37.85], [-5.65, 12.16, 36.72], [-4.36, 8.49, 36.69], [-4.99, 6.2, 35.59], [-2.4, 9.86, 35.57], [-7.6, 6.63, 35.56], [-7.59, 9.42, 35.55], [4.75, 7.57, 34.44], [-4.34, 11.23, 34.41], [-6.3, 9.86, 33.3], [-3.71, 13.53, 33.31], [2.81, 4.84, 33.28], [-5.03, 7.56, 33.36], [-8.14, 8.41, 32.01], [-1.78, 12.19, 32.1], [-2.45, 9.83, 31.09], [-4.95, 6.25, 31.23], [-5.07, 10.32, 31.01], [-5.04, 13.11, 30.98], [1.87, 4.08, 29.77], [0.5, 7.87, 52.7], [-1.06, 6.27, 51.41], [1.48, 9.76, 51.35], [-2.46, 8.58, 51.62], [0.1, 3.94, 51.58], [-3.11, 4.84, 50.52], [3.48, 8.45, 50.5], [2.8, 6.2, 49.27], [0.17, 2.54, 49.27], [0.2, 6.62, 49.24], [0.2, 9.43, 49.22], [-3.04, 7.56, 48.16], [-1.76, 3.9, 48.14], [1.49, 9.86, 46.99], [-1.1, 6.19, 46.99], [-4.98, 4.84, 46.99], [2.76, 7.55, 46.99], [-0.46, 8.49, 45.86], [0.83, 4.83, 45.83], [0.19, 2.53, 44.71], [2.78, 6.2, 44.71], [-2.42, 2.97, 44.71], [-2.39, 5.76, 44.7], [-0.45, 11.24, 43.58], [0.85, 7.56, 43.54], [-1.11, 6.2, 42.42], [1.49, 9.86, 42.42], [-2.38, 8.51, 42.42], [0.17, 3.89, 42.42], [-3.06, 4.82, 41.29], [3.42, 8.49, 41.26], [2.78, 6.2, 40.13], [0.19, 2.53, 40.13], [0.17, 6.63, 40.14], [0.2, 9.43, 40.13], [-3.04, 7.57, 39.01], [-1.75, 3.9, 38.97], [1.49, 9.86, 37.85], [-1.1, 6.19, 37.85], [-4.98, 4.84, 37.85], [2.76, 7.55, 37.85], [-0.46, 8.49, 36.72], [0.83, 4.83, 36.69], [0.19, 2.53, 35.57], [2.79, 6.2, 35.56], [-2.41, 2.96, 35.56], [-2.39, 5.76, 35.55], [-0.45, 11.23, 34.46], [0.85, 7.57, 34.4], [-1.11, 6.2, 33.28], [1.48, 9.88, 33.31], [-2.37, 8.52, 33.27], [0.17, 3.87, 33.27], [-3.05, 4.81, 32.12], [3.43, 8.54, 32.06], [2.78, 6.15, 31.08], [0.31, 2.52, 31.1], [0.19, 6.72, 30.99], [0.15, 9.5, 30.98], [-3.43, 7.71, 29.71]], "relaxed_positions_A": [[-2.6, 9.4, 7.78], [-5.18, 6.96, 9.14], [-5.19, 10.75, 9.41], [-2.6, 7.41, 9.17], [-2.6, 12.68, 10.83], [-2.59, 8.98, 11.22], [-5.19, 11.0, 12.85], [-5.19, 7.33, 12.85], [-2.59, 11.0, 12.85], [-2.59, 9.17, 14.68], [-7.78, 5.5, 14.68], [-5.19, 7.33, 16.51], [-5.19, 11.0, 16.51], [-2.59, 7.33, 16.51], [-7.78, 5.5, 18.35], [-2.59, 9.17, 18.35], [-5.19, 11.0, 20.18], [-5.19, 7.33, 20.18], [-2.59, 11.0, 20.18], [-2.59, 9.17, 22.01], [-7.78, 5.5, 22.01], [-5.16, 7.42, 23.89], [-5.25, 10.98, 23.93], [-2.59, 7.34, 23.88], [-2.57, 12.66, 25.49], [-2.5, 9.01, 26.09], [-5.09, 10.97, 27.75], [-5.01, 7.32, 27.56], [-2.54, 11.22, 27.58], [-7.69, 6.1, 28.85], [-7.78, 9.4, 7.78], [-5.18, 14.29, 9.14], [-0.0, 3.42, 9.41], [-7.78, 7.41, 9.17], [2.59, 5.34, 10.83], [-7.78, 8.98, 11.22], [0.0, 3.67, 12.85], [0.0, 0.0, 12.85], [2.59, 3.67, 12.85], [-7.78, 9.17, 14.68], [2.59, 5.5, 14.68], [0.0, 0.0, 16.51], [0.0, 3.67, 16.51], [-7.78, 7.33, 16.51], [2.59, 5.5, 18.35], [-7.78, 9.17, 18.35], [0.0, 3.67, 20.18], [0.0, 0.0, 20.18], [2.59, 3.67, 20.18], [-7.78, 9.17, 22.01], [2.59, 5.5, 22.01], [-10.37, 7.36, 23.85], [-0.01, 3.63, 23.67], [-7.75, 7.38, 23.88], [2.67, 5.55, 25.8], [-7.57, 8.93, 25.94], [0.0, 3.18, 26.94], [-5.11, 14.52, 27.14], [2.52, 3.62, 27.98], [2.66, 8.56, 28.66], [-2.6, 2.06, 7.78], [0.0, 6.96, 9.14], [-0.0, 10.75, 9.41], [2.59, 7.41, 9.17], [-2.6, 5.34, 10.83], [2.59, 8.98, 11.22], [0.0, 11.0, 12.85], [0.0, 7.33, 12.85], [-2.59, 3.67, 12.85], [-2.59, 1.83, 14.68], [-2.59, 5.5, 14.68], [0.0, 7.33, 16.51], [-5.19, 3.67, 16.51], [2.59, 7.33, 16.51], [-2.59, 5.5, 18.35], [-2.59, 1.83, 18.35], [-5.19, 3.67, 20.18], [0.0, 7.33, 20.18], [-2.59, 3.67, 20.18], [-2.59, 1.83, 22.01], [-2.59, 5.5, 22.01], [-0.05, 7.15, 23.82], [-5.24, 3.72, 23.68], [2.59, 7.24, 23.82], [-2.74, 5.48, 25.69], [2.14, 9.19, 25.33], [-5.19, 3.62, 27.82], [0.05, 7.07, 27.2], [-2.52, 3.33, 27.25], [-1.78, 4.92, 28.97], [-4.67, 11.63, 52.66], [-6.23, 10.03, 51.37], [-3.69, 13.52, 51.31], [2.74, 5.0, 51.57], [-5.08, 7.7, 51.54], [-8.29, 8.6, 50.48], [-1.69, 12.21, 50.45], [-2.38, 9.96, 49.23], [-5.0, 6.3, 49.22], [-4.97, 10.37, 49.2], [-4.98, 13.19, 49.17], [2.16, 3.98, 48.12], [-6.94, 7.66, 48.1], [-3.69, 13.62, 46.95], [-6.28, 9.95, 46.95], [0.22, 1.27, 46.95], [-2.41, 11.31, 46.95], [-5.64, 12.25, 45.82], [-4.34, 8.59, 45.79], [-4.99, 6.29, 44.66], [-2.39, 9.96, 44.66], [-7.59, 6.73, 44.66], [-7.56, 9.52, 44.66], [4.75, 7.66, 43.53], [-4.33, 11.32, 43.5], [-6.28, 9.95, 42.37], [-3.69, 13.62, 42.37], [2.81, 4.94, 42.37], [-5.0, 7.65, 42.38], [-8.23, 8.58, 41.25], [-1.75, 12.25, 41.22], [-2.39, 9.96, 40.09], [-4.98, 6.29, 40.09], [-5.0, 10.39, 40.09], [-4.97, 13.19, 40.09], [2.15, 4.0, 38.96], [-6.92, 7.66, 38.93], [-3.69, 13.62, 37.8], [-6.28, 9.95, 37.8], [0.22, 1.27, 37.8], [-2.41, 11.31, 37.8], [-5.64, 12.25, 36.67], [-4.34, 8.59, 36.64], [-4.98, 6.29, 35.54], [-2.38, 9.97, 35.51], [-7.59, 6.72, 35.52], [-7.57, 9.52, 35.51], [4.76, 7.66, 34.39], [-4.33, 11.33, 34.36], [-6.26, 9.94, 33.25], [-3.7, 13.63, 33.24], [2.82, 4.91, 33.23], [-4.98, 7.65, 33.31], [-8.1, 8.5, 31.93], [-1.76, 12.3, 32.07], [-2.42, 9.95, 31.02], [-4.9, 6.39, 31.13], [-5.05, 10.4, 30.97], [-5.06, 13.21, 30.98], [1.74, 4.18, 29.7], [0.52, 7.96, 52.66], [-1.05, 6.36, 51.37], [1.5, 9.86, 51.31], [-2.45, 8.67, 51.57], [0.11, 4.03, 51.54], [-3.1, 4.94, 50.48], [3.5, 8.54, 50.45], [2.81, 6.29, 49.23], [0.18, 2.64, 49.22], [0.21, 6.71, 49.2], [0.21, 9.52, 49.17], [-3.03, 7.65, 48.12], [-1.75, 3.99, 48.1], [1.5, 9.95, 46.95], [-1.09, 6.29, 46.95], [-4.96, 4.94, 46.95], [2.78, 7.65, 46.95], [-0.45, 8.58, 45.82], [0.84, 4.92, 45.79], [0.2, 2.63, 44.66], [2.8, 6.29, 44.66], [-2.41, 3.06, 44.66], [-2.38, 5.85, 44.66], [-0.44, 11.33, 43.53], [0.86, 7.66, 43.5], [-1.1, 6.29, 42.37], [1.5, 9.95, 42.37], [-2.37, 8.6, 42.37], [0.18, 3.98, 42.38], [-3.05, 4.92, 41.25], [3.43, 8.59, 41.22], [2.79, 6.29, 40.09], [0.2, 2.63, 40.09], [0.18, 6.73, 40.09], [0.22, 9.52, 40.09], [-3.03, 7.66, 38.96], [-1.73, 3.99, 38.93], [1.5, 9.95, 37.8], [-1.09, 6.29, 37.8], [-4.96, 4.94, 37.8], [2.78, 7.65, 37.8], [-0.45, 8.58, 36.67], [0.84, 4.92, 36.64], [0.2, 2.62, 35.52], [2.8, 6.29, 35.5], [-2.4, 3.06, 35.52], [-2.38, 5.85, 35.51], [-0.43, 11.34, 34.41], [0.86, 7.65, 34.36], [-1.08, 6.28, 33.22], [1.47, 9.97, 33.26], [-2.35, 8.62, 33.22], [0.2, 3.93, 33.23], [-3.01, 4.88, 32.02], [3.41, 8.62, 32.06], [2.76, 6.24, 31.05], [0.33, 2.55, 31.06], [0.17, 6.8, 30.97], [0.16, 9.59, 30.97], [-3.21, 7.83, 29.78]], "largest_force_eV_per_A": 0.135}, "notes_on_the_results": {"warnings": ["K₃AuO's bare levels, and so the dipole, are those of its partly filled plane, and may be far from a real surface's. So may the line-up, where the crystals hardly bond.", "Alone, the slab of RuTe₂ has states deep in its gap, as a face that isn't fully reconstructed does. Its bare levels, the dipole and the work may therefore be far from a real surface's, and so may the line-up where the crystals hardly bond.", "In r²SCAN's narrower gaps the two crystals' bands overlap, so charge that passes between them may make the offsets too small.", "The joined cell has rearranged, moving an atom of K in K₃AuO by 3.1 Å, and another search could end elsewhere."]}, "run_times": ["structure search with the learned potential PET-MAD and D3 (210 atoms): 367 s on 16 vCPUs (Intel Xeon).", "r²SCAN+rVV10 potentials and edges of a bulk crystal in our DFT code, 2 runs (5 to 12 atoms): 5 to 9 s each on 16 vCPUs (AMD EPYC).", "HSE06 band edges of a bulk crystal in our DFT code, 2 runs (5 to 12 atoms): 5 to 16 s each on 16 vCPUs (AMD EPYC, Intel Xeon).", "r²SCAN+rVV10 relaxation of a slab in our DFT code, 3 runs (90 to 210 atoms): 107 to 2,803 s each on 16 vCPUs (AMD EPYC, Intel Xeon).", "r²SCAN+rVV10 single point of a slab in our DFT code (210 atoms): 1,195 s on 60 vCPUs (Intel Xeon).", "r²SCAN+rVV10 single point of a slab in our DFT code, 2 runs (90 to 120 atoms): 108 to 253 s each on 16 vCPUs (AMD EPYC, Intel Xeon)."]}